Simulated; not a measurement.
{"material": "Cmc2₁ WP₂(111) on P-3m1 BaMg₂As₂(0001)", "family": "metals on semiconductors and insulators", "design": {"substrate": "BaMg2As2", "film": "WP2", "fit": 1}, "method": "One abrupt interface between two stoichiometric slabs in vacuum, at 0 K, with the film strained to the substrate. Indices are on the axes of each space group's standard setting. Each crystal was relaxed beforehand in r²SCAN+rVV10 in VASP. The learned potential PET-MAD ranked its faces and endings, and with D3 chose the arrangement, and but for magnetic metals and some other magnets set the film's thinning and inner displacements and each slab's far face, which DFT holds as they are. r²SCAN+rVV10 in our DFT code (PAW, 480 eV, dipole correction) relaxed up to 6 Å on each side of the interface, and the same atoms of each slab alone, for up to three pairs of endings. The values are those of the pair with the highest work of separation less the cost of its two cuts, which is the potential's less what the bare slabs gain in DFT. Band edges are those of the unstrained bulk crystals in HSE06, plus any spin–orbit shift from r²SCAN in VASP, lined up by the atoms' potentials in each slab's middle, and followed to the interface along any field there.", "check_against_measurements": {"summary": "The barriers were compared with published measurements on 249 pairs, whatever face was measured and with a pair's two barriers related by its measured gap, and were 0.45 eV off for electrons and 0.53 for holes (root mean square), with the largest misses on wide gaps. Their differences between two substrates under one metal beat predicting none, though for electrons only narrowly without the gaps of over 5 eV, but those between two metals on one substrate didn't: they were 0.44 eV off against 0.38, though 70% of those measured at 0.2 eV or more had the right sign. The works were compared with those of 62 pairs, mostly from liquid drops on ceramics or glass and then raised by 28% (the median by which the solid metals' calculated surface energies exceed their liquids' measured surface tensions), and were 0.76 J/m² too high on average, most of all on nitrides, SiC and diamond, and their differences were worse than predicting none (1.04 against 0.54 J/m²). The dipole is unchecked. Where two metals' barriers were calculated to differ by 0.65 eV or more, the measured difference was typically a third of that, so a ranking of metals is the calculation's, and may not hold in real contacts. The 25 electron barriers that were calculated at 0.6 eV or less, with 1.5 eV or more for holes, were 0.5 eV too low on average. About a fifth of the library was added after this comparison: most of its magnets, ordered alloys and semimetals, every crystal of over 24 atoms, and those with Pr, Nd or a noble gas. Eleven electron barriers with those metals, seven of them Cr's, were then 0.77 eV off, or 0.43 without Cr on BN, which was 2.2 eV too low. Three more were stopped unfinished.", "properties": {"electron barrier": {"bar": "missed, with an error in a change of substrate of 0.63 eV, against a bar of 0.40 and 1.31 for predicting no change", "least_change_taken_as_resolved": "0.65 eV"}, "hole barrier": {"bar": "missed, with an error in a change of substrate of 0.80 eV, against a bar of 0.40 and 1.71 for predicting no change", "least_change_taken_as_resolved": "0.8 eV"}}, "failed": {"a barrier's change between two metals on one substrate": "an error of 0.44 eV, against a bar of 0.40 and 0.38 for predicting no change", "work of separation": "an error in a change of 1.04 J/m², against a bar of 0.45 and 0.54 for predicting no change"}}, "known_limit": "Against measurements of liquid metals on crystals with a gap, this method's works of separation did worse than predicting no change. They are those of ideal, clean faces, and can be many times the measured ones, above all on diamond, SiC and nitrides.", "warnings": ["Nothing tests how far the two crystals would react in time, or whether this interface could be grown. Other faces, endings or oxygen contents can give very different values."], "substrate": {"formula": "BaMg2As2", "space_group": "P-3m1", "lattice_lengths_A": [4.468, 4.468, 7.729], "face": "(0001)", "cells_in_the_ending": 1, "outer_planes_before_relaxing": "Mg, As at 0.8 Å, Ba at 2.9 Å", "on_the_relaxed_bare_face": "each element's outermost atom lies at a depth of 0.0 Å for Mg, 0.6 Å for As and 2.8 Å for Ba", "hse06_gap_eV": 1.57, "r2scan_rvv10_gap_without_spin_orbit_coupling_eV": 1.4, "spin_orbit_coupling_included": true, "bare_ionisation_energy_eV": 4.26, "bare_electron_affinity_eV": 2.69}, "film": {"formula": "WP2", "space_group": "Cmc2_1", "lattice_lengths_A": [3.172, 11.144, 4.972], "face": "(111)", "cells_in_the_ending": 1, "outer_planes_before_relaxing": "P, W at 0.4 Å, WP₂ at 1.1 Å, P at 1.4 Å", "on_the_relaxed_bare_face": "each element's outermost atom lies at a depth of 0.0 Å for P and 0.6 Å for W", "note": "The lattice lengths are the unstrained crystal's, and the bare levels the strained film's.", "bare_work_function_eV": 4.65}, "fit": "2 cells of WP₂(111) on 4 of BaMg₂As₂(0001), with [11-2] along [1-100], in 69.2 Å² and 120 atoms; the film is strained by +2.1% and +0.2% in the plane and −0.6% along its normal", "values": {"electron_barrier_eV": 0.76, "hole_barrier_eV": 0.82, "work_of_separation_J_per_m2": 1.24, "shortest_distance_across_A": 2.41, "interface_dipole_eV": 1.2}, "standard_errors": {}, "definitions": {"electron_barrier_eV": "The substrate's conduction edge less the Fermi level.", "hole_barrier_eV": "The Fermi level less the substrate's valence edge.", "work_of_separation_J_per_m2": "The energy to part the interface into two relaxed slabs, with the film still strained.", "shortest_distance_across_A": "The shortest distance between an atom of the substrate and one of the film.", "interface_dipole_eV": "How far joining raises the film's levels against the substrate's, from where a common vacuum level puts them."}, "search": ["the learned potential PET-MAD, with D3's dispersion, relaxed 32 placings, and has a work of separation of 1.41 J/m² for this one", "BaMg₂As₂ ends, before relaxing and in one cell of its face, in Mg, As at 0.8 Å, Ba at 2.9 Å", "WP₂ ends, before relaxing and in one cell of its face, in P, W at 0.4 Å, WP₂ at 1.1 Å, P at 1.4 Å"], "other_endings": [], "bonding": "shortest distance across 2.41 Å (P–As, the film's atom first); contacts within 1.17 times their covalent radii and 0.7 Å of both atoms' shortest: P–As 1.4 per nm² at 2.41 Å, P–Mg 4.3 per nm² at 2.61–2.72 Å, W–As 2.9 per nm² at 2.74–2.78 Å, W–Mg 5.8 per nm² at 2.85–3.03 Å", "structure": {"cell_A": [[0.0, 7.739, 0.0], [-8.936, 0.0, 0.0], [0.0, 0.0, 48.0]], "symbols": "Mg As Ba As Mg Mg As Ba As Mg Mg As Ba As Mg Mg As Ba As Mg Mg As Ba As Mg Mg As Ba As Mg Mg As Ba As Mg Mg As Ba As Mg Mg As Ba As Mg Mg As Ba As Mg Mg As Ba As Mg Mg As Ba As Mg P W P P W P P W P P W P P W P P W P P W P P W P P W P P W P P W P P W P P W P P W P P W P P W P P W P P W P P W P P W P", "substrate_atoms": 60, "positions_from_the_learned_potential_A": [[-2.24, 1.29, 6.8], [-4.47, 2.58, 7.38], [-4.47, 0.0, 9.58], [-2.23, 1.29, 11.68], [-4.47, 2.58, 12.48], [-2.23, 1.29, 14.38], [-4.47, 2.58, 15.18], [-4.47, -0.0, 17.3], [-2.23, 1.29, 19.41], [-4.47, 2.58, 20.21], [-2.23, 1.29, 22.11], [-4.47, 2.58, 22.91], [-4.45, 0.03, 24.97], [-2.35, 1.35, 27.43], [-4.77, 2.74, 27.93], [-4.47, 5.16, 6.8], [-6.71, 6.45, 7.38], [-6.7, 3.87, 9.58], [-4.47, 5.16, 11.68], [-6.7, 6.45, 12.48], [-4.47, 5.16, 14.38], [-6.7, 6.45, 15.18], [-6.7, 3.87, 17.3], [-4.47, 5.16, 19.41], [-6.7, 6.45, 20.21], [-4.47, 5.16, 22.11], [-6.7, 6.45, 22.91], [-6.71, 3.9, 24.98], [-4.41, 5.13, 26.79], [-6.22, 6.63, 27.93], [-6.71, 1.29, 6.8], [-0.0, 2.58, 7.38], [-8.93, 0.0, 9.58], [-6.7, 1.29, 11.68], [0.0, 2.58, 12.48], [-6.7, 1.29, 14.38], [0.0, 2.58, 15.18], [0.0, 0.0, 17.3], [-6.7, 1.29, 19.41], [0.0, 2.58, 20.21], [-6.7, 1.29, 22.11], [0.0, 2.58, 22.91], [-0.06, 7.73, 25.04], [-6.73, 1.3, 26.83], [-8.84, 2.0, 28.08], [-0.0, 5.16, 6.8], [-2.24, 6.45, 7.38], [-2.23, 3.87, 9.58], [0.0, 5.16, 11.68], [-2.23, 6.45, 12.48], [0.0, 5.16, 14.38], [-2.23, 6.45, 15.18], [-2.23, 3.87, 17.3], [0.0, 5.16, 19.41], [-2.23, 6.45, 20.21], [0.0, 5.16, 22.11], [-2.23, 6.45, 22.91], [-2.19, 3.82, 25.08], [-8.76, 5.29, 27.71], [-2.48, 6.47, 28.11], [-2.93, 1.59, 41.2], [-5.3, 1.13, 40.85], [-4.54, 6.63, 41.0], [-3.02, 3.77, 40.93], [-5.36, 4.45, 40.21], [-7.04, 2.67, 40.06], [-4.6, 0.94, 38.67], [-2.6, 4.45, 38.51], [-1.65, 2.08, 38.48], [-4.66, 3.08, 38.25], [-7.01, 3.76, 37.69], [-4.27, 5.88, 37.33], [-1.8, 4.23, 36.15], [-4.25, 3.82, 35.93], [-3.33, 1.45, 35.9], [-6.34, 2.47, 35.69], [-8.7, 3.14, 35.12], [-5.96, 5.25, 34.76], [-3.51, 3.56, 33.57], [-5.94, 3.19, 33.35], [-5.05, 0.82, 33.32], [-3.58, 5.68, 33.13], [-1.44, 2.53, 32.54], [-3.18, 0.77, 32.23], [-5.18, 2.98, 30.8], [-3.21, 6.4, 30.9], [-2.33, 4.06, 30.5], [-5.26, 5.17, 30.42], [-3.07, 1.78, 30.07], [-0.28, 4.02, 29.65], [-7.4, 5.46, 41.2], [-0.83, 5.0, 40.85], [-0.08, 2.76, 41.0], [-7.49, 7.64, 40.93], [-0.89, 0.58, 40.21], [-2.57, 6.54, 40.06], [-0.13, 4.81, 38.67], [-7.07, 0.58, 38.51], [-6.12, 5.95, 38.48], [-0.2, 6.95, 38.25], [-2.54, 7.63, 37.69], [-8.74, 2.01, 37.33], [-6.27, 0.36, 36.15], [-8.72, 7.69, 35.93], [-7.8, 5.32, 35.9], [-1.87, 6.34, 35.69], [-4.24, 7.01, 35.12], [-1.49, 1.39, 34.75], [-7.98, 7.44, 33.56], [-1.49, 7.07, 33.36], [-0.59, 4.69, 33.35], [-8.02, 1.82, 33.1], [-5.92, 6.37, 32.56], [-7.64, 4.61, 32.29], [-0.77, 6.81, 30.9], [-7.65, 2.54, 30.85], [-6.71, 0.18, 30.57], [-0.74, 1.23, 30.56], [-7.64, 5.68, 30.21], [-4.68, 0.11, 29.58]], "relaxed_positions_A": [[-2.24, 1.29, 6.8], [-4.47, 2.58, 7.38], [-4.47, 0.0, 9.58], [-2.23, 1.29, 11.68], [-4.47, 2.58, 12.48], [-2.23, 1.29, 14.38], [-4.47, 2.58, 15.18], [-4.47, 0.0, 17.3], [-2.23, 1.29, 19.41], [-4.47, 2.58, 20.21], [-2.23, 1.29, 22.11], [-4.47, 2.58, 22.91], [-4.43, 0.02, 24.98], [-2.39, 1.39, 27.4], [-4.81, 2.73, 27.98], [-4.47, 5.16, 6.8], [-6.71, 6.45, 7.38], [-6.7, 3.87, 9.58], [-4.47, 5.16, 11.68], [-6.7, 6.45, 12.48], [-4.47, 5.16, 14.38], [-6.7, 6.45, 15.18], [-6.7, 3.87, 17.3], [-4.47, 5.16, 19.41], [-6.7, 6.45, 20.21], [-4.47, 5.16, 22.11], [-6.7, 6.45, 22.91], [-6.7, 3.91, 24.99], [-4.42, 5.15, 26.87], [-6.28, 6.66, 27.92], [-6.71, 1.29, 6.8], [-0.0, 2.58, 7.38], [-8.93, 0.0, 9.58], [-6.7, 1.29, 11.68], [0.0, 2.58, 12.48], [-6.7, 1.29, 14.38], [0.0, 2.58, 15.18], [0.0, 0.0, 17.3], [-6.7, 1.29, 19.41], [0.0, 2.58, 20.21], [-6.7, 1.29, 22.11], [0.0, 2.58, 22.91], [-0.04, 7.74, 24.99], [-6.73, 1.3, 26.79], [-8.84, 1.85, 28.13], [-0.0, 5.16, 6.8], [-2.24, 6.45, 7.38], [-2.23, 3.87, 9.58], [0.0, 5.16, 11.68], [-2.23, 6.45, 12.48], [0.0, 5.16, 14.38], [-2.23, 6.45, 15.18], [-2.23, 3.87, 17.3], [0.0, 5.16, 19.41], [-2.23, 6.45, 20.21], [0.0, 5.16, 22.11], [-2.23, 6.45, 22.91], [-2.18, 3.84, 25.11], [-8.81, 5.38, 27.71], [-2.46, 6.5, 28.15], [-2.9, 1.58, 41.25], [-5.27, 1.11, 40.91], [-4.51, 6.62, 41.06], [-2.99, 3.76, 40.99], [-5.33, 4.44, 40.27], [-7.01, 2.66, 40.12], [-4.56, 0.93, 38.72], [-2.57, 4.43, 38.56], [-1.62, 2.07, 38.54], [-4.63, 3.07, 38.31], [-6.98, 3.75, 37.75], [-4.24, 5.87, 37.39], [-1.77, 4.21, 36.21], [-4.22, 3.8, 35.98], [-3.3, 1.44, 35.96], [-6.31, 2.46, 35.74], [-8.67, 3.12, 35.17], [-5.93, 5.23, 34.81], [-3.49, 3.55, 33.6], [-5.93, 3.18, 33.4], [-5.05, 0.8, 33.37], [-3.56, 5.67, 33.17], [-1.44, 2.48, 32.57], [-3.18, 0.74, 32.29], [-5.18, 2.93, 30.86], [-3.25, 6.39, 30.9], [-2.34, 4.02, 30.5], [-5.28, 5.11, 30.49], [-3.09, 1.69, 30.08], [-0.29, 3.96, 29.61], [-7.36, 5.45, 41.25], [-0.8, 4.98, 40.91], [-0.04, 2.75, 41.06], [-7.46, 7.63, 40.99], [-0.86, 0.57, 40.27], [-2.54, 6.53, 40.12], [-0.1, 4.8, 38.72], [-7.04, 0.57, 38.56], [-6.08, 5.94, 38.54], [-0.16, 6.94, 38.31], [-2.51, 7.61, 37.75], [-8.71, 2.0, 37.39], [-6.24, 0.34, 36.21], [-8.68, 7.67, 35.98], [-7.77, 5.31, 35.96], [-1.84, 6.32, 35.74], [-4.2, 6.99, 35.17], [-1.46, 1.38, 34.81], [-7.96, 7.43, 33.61], [-1.47, 7.05, 33.41], [-0.56, 4.67, 33.38], [-8.01, 1.82, 33.13], [-5.91, 6.35, 32.58], [-7.64, 4.6, 32.3], [-0.76, 6.77, 30.99], [-7.7, 2.52, 30.85], [-6.79, 0.17, 30.59], [-0.76, 1.17, 30.62], [-7.67, 5.63, 30.18], [-4.74, 0.09, 29.69]], "largest_force_eV_per_A": 0.042}, "run_times": ["structure search with the learned potential PET-MAD and D3 (120 atoms): 117 s on 16 vCPUs (Intel Xeon).", "r²SCAN+rVV10 potentials and edges of a bulk crystal in our DFT code (5 atoms): 4 s on 16 vCPUs (AMD EPYC).", "HSE06 band edges of a bulk crystal in our DFT code (5 atoms): 6 s on 16 vCPUs (AMD EPYC).", "r²SCAN+rVV10 relaxation of a slab in our DFT code, 3 runs (60 to 120 atoms): 31 to 247 s each on 16 vCPUs (AMD EPYC, Intel Xeon).", "r²SCAN+rVV10 single point of a slab in our DFT code, 3 runs (60 to 120 atoms): 40 to 432 s each on 16 vCPUs (AMD EPYC, Intel Xeon)."]}